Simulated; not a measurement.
{"material": "Fd-3m Ge(100) on P4/nmm BaHfN₂(001)", "family": "junctions of semiconductors and insulators", "design": {"substrate": "BaHfN2", "film": "Ge", "fit": 1}, "method": "One abrupt interface between two stoichiometric slabs in vacuum, at 0 K, with the film strained to the substrate. Indices are on the axes of each space group's standard setting. Each crystal was relaxed beforehand in r²SCAN+rVV10 in VASP. The learned potential PET-MAD ranked its faces and endings, and with D3 chose the arrangement, and but for magnetic metals and some other magnets set the film's thinning and inner displacements and each slab's far face, which DFT holds as they are. r²SCAN+rVV10 in our DFT code (PAW, 480 eV, dipole correction) relaxed up to 6 Å on each side of the interface, and the same atoms of each slab alone, for up to three pairs of endings. The values are those of the pair with the highest work of separation less the cost of its two cuts, which is the potential's less what the bare slabs gain in DFT. Band edges are those of the unstrained bulk crystals in HSE06, plus any spin–orbit shift from r²SCAN in VASP, lined up by the atoms' potentials in each slab's middle, and followed to the interface along any field there.", "check_against_measurements": {"summary": "The valence offsets were compared with published measurements on 103 pairs, whatever face was measured, and the conduction offsets on 40, many of them derived from measured gaps. They were 0.91 and 0.93 eV off (root mean square). Half of the valence offsets were within 0.38 eV, but 19 missed by over 1 eV, and the worst by 3.9 eV. Sorted afterwards, those with a face that is said to be made neutral by a partly filled plane, or with a warning of a field, did no better than predicting no change, and those with a gap of over 6 eV were about 1.2 eV off. The work and the dipole are unchecked. About a fifth of the library was added after this comparison: most of its magnets, ordered alloys and semimetals, every crystal of over 24 atoms, and those with Pr, Nd or a noble gas.", "properties": {"valence offset": {"bar": "missed, with a mean error in a change of 0.92 eV, against a bar of 0.35 and 1.76 for predicting no change", "least_change_taken_as_resolved": "0.95 eV"}, "conduction offset": {"bar": "missed, with a mean error in a change of 0.70 eV, against a bar of 0.35 and 1.42 for predicting no change", "least_change_taken_as_resolved": "0.95 eV"}}}, "known_limit": "Our DFT code often warns that a k-mesh, which is shifted off Γ, lacks the crystal's symmetry. For 107 bulk crystals with that warning, the HSE06 gaps were within 0.1 eV of VASP's. Its effect on the slabs is untested.", "warnings": ["Nothing tests how far the two crystals would react in time, or whether this interface could be grown. Other faces, endings or oxygen contents can give very different values."], "caution": "Some of these results are doubtful; see the notes after them.", "substrate": {"formula": "BaHfN2", "space_group": "P4/nmm", "lattice_lengths_A": [4.123, 4.123, 8.356], "face": "(001)", "cells_in_the_ending": 1, "outer_planes_before_relaxing": "BaN, Hf at 2.2 Å, N₂ at 2.9 Å", "on_the_relaxed_bare_face": "each element's outermost atom lies at a depth of 0.0 Å for Ba, 0.3 Å for N and 2.2 Å for Hf", "hse06_gap_eV": 2.14, "r2scan_rvv10_gap_without_spin_orbit_coupling_eV": 1.6, "spin_orbit_coupling_included": true, "bare_ionisation_energy_eV": 2.55, "bare_electron_affinity_eV": 0.41}, "film": {"formula": "Ge", "space_group": "Fd-3m", "lattice_lengths_A": [5.658, 5.658, 5.658], "face": "(100)", "cells_in_the_ending": 1, "outer_planes_before_relaxing": "Ge, Ge at 1.4 Å, Ge at 2.8 Å", "note": "The lattice lengths are the unstrained crystal's, and the bare levels the strained film's.", "hse06_gap_eV": 0.67, "r2scan_rvv10_gap_without_spin_orbit_coupling_eV": 0.44, "spin_orbit_coupling_included": true, "bare_ionisation_energy_eV": 4.6, "bare_electron_affinity_eV": 3.92}, "fit": "1 cell of Ge(100) on 1 of BaHfN₂(001), with [01-1] along [100], in 17.0 Å² and 42 atoms; the film is strained by +3.0% and +3.0% in the plane and −2.8% along its normal", "values": {"valence_offset_eV": 2.05, "conduction_offset_eV": 0.57, "work_of_separation_J_per_m2": 2.14, "shortest_distance_across_A": 1.97, "interface_dipole_eV": 4.09, "alignment": "staggered (type II), with the lower conduction edge in BaHfN₂ and the higher valence edge in Ge"}, "standard_errors": {"valence_offset_eV": 0.08, "conduction_offset_eV": 0.08, "interface_dipole_eV": 0.08}, "definitions": {"valence_offset_eV": "The film's valence edge less the substrate's.", "conduction_offset_eV": "The film's conduction edge less the substrate's.", "work_of_separation_J_per_m2": "The energy to part the interface into two relaxed slabs, with the film still strained.", "shortest_distance_across_A": "The shortest distance between an atom of the substrate and one of the film.", "interface_dipole_eV": "How far joining raises the film's levels against the substrate's, from where a common vacuum level puts them.", "standard_errors": "Rough allowances for tied endings, a field in a slab, charge in r²SCAN's bands or a semimetal's gap on the k-mesh. They aren't statistical, and leave out the method's own error."}, "search": ["the learned potential PET-MAD, with D3's dispersion, relaxed 32 placings, and has a work of separation of 2.02 J/m² for this one", "BaHfN₂ ends, before relaxing and in one cell of its face, in BaN, Hf at 2.2 Å, N₂ at 2.9 Å", "Ge ends, before relaxing and in one cell of its face, in Ge, Ge at 1.4 Å, Ge at 2.8 Å", "the far face of Ge, away from the interface, is capped with hydrogen, which the count of atoms includes"], "other_endings": [], "bonding": "shortest distance across 1.97 Å (Ge–N, the film's atom first); contacts within 1.17 times their covalent radii and 0.7 Å of both atoms' shortest: Ge–N 5.9 per nm² at 1.97 Å, Ge–Ba 11.8 per nm² at 3.29–3.80 Å", "structure": {"cell_A": [[4.123, 0.0, 0.0], [0.0, 4.123, 0.0], [0.0, 0.0, 60.48]], "symbols": "Ba N Hf N N Hf N Ba Ba N Hf N N Hf N Ba Ba N Hf N N Hf N Ba Ge Ge Ge Ge Ge Ge Ge Ge Ge Ge Ge Ge Ge Ge Ge Ge H H", "substrate_atoms": 24, "positions_from_the_learned_potential_A": [[0.0, 2.06, 7.35], [2.05, 4.12, 7.7], [2.06, 4.12, 9.66], [0.0, 4.12, 10.38], [2.06, 2.06, 10.39], [0.0, 2.06, 11.1], [0.0, 2.06, 13.07], [2.06, 0.0, 13.29], [0.0, 2.06, 15.82], [2.06, 0.0, 16.04], [2.06, 0.0, 18.02], [0.0, 0.0, 18.74], [2.06, 2.06, 18.74], [0.0, 2.06, 19.45], [0.0, 2.06, 21.43], [2.06, 0.0, 21.65], [0.0, 2.06, 24.18], [2.06, 0.0, 24.4], [2.06, 0.0, 26.37], [0.0, 0.01, 27.1], [2.06, 2.06, 27.11], [0.0, 2.07, 27.81], [0.0, 2.01, 29.79], [2.07, 0.14, 30.05], [0.01, 3.82, 52.19], [2.07, 3.82, 50.85], [2.07, 1.75, 49.48], [0.01, 1.75, 48.09], [0.0, 3.81, 46.72], [2.07, 3.81, 45.34], [2.07, 1.75, 43.96], [0.0, 1.75, 42.59], [0.0, 3.81, 41.21], [2.07, 3.81, 39.84], [2.07, 1.75, 38.46], [0.0, 1.75, 37.09], [0.01, 3.82, 35.71], [2.07, 3.77, 34.32], [2.07, 1.72, 32.91], [0.01, 2.5, 31.67], [0.01, 2.62, 53.13], [0.0, 0.91, 53.12]], "relaxed_positions_A": [[0.0, 2.06, 7.35], [2.05, 4.12, 7.7], [2.06, 4.12, 9.66], [0.0, 4.12, 10.38], [2.06, 2.06, 10.39], [0.0, 2.06, 11.1], [0.0, 2.06, 13.07], [2.06, 0.0, 13.29], [0.0, 2.06, 15.82], [2.06, 0.0, 16.04], [2.06, 0.0, 18.02], [0.0, 0.0, 18.74], [2.06, 2.06, 18.74], [0.0, 2.06, 19.45], [0.0, 2.06, 21.43], [2.06, 0.0, 21.65], [0.0, 2.06, 24.18], [2.06, 0.0, 24.4], [2.06, -0.0, 26.37], [0.0, -0.0, 27.07], [2.06, 2.06, 27.09], [0.0, 2.06, 27.8], [0.0, 2.0, 29.77], [2.06, 0.12, 30.07], [0.01, 3.83, 52.21], [2.07, 3.82, 50.87], [2.07, 1.76, 49.5], [0.01, 1.76, 48.12], [0.0, 3.82, 46.74], [2.07, 3.82, 45.36], [2.07, 1.76, 43.99], [0.0, 1.76, 42.61], [0.0, 3.82, 41.24], [2.07, 3.82, 39.86], [2.07, 1.76, 38.49], [0.0, 1.76, 37.11], [0.0, 3.82, 35.72], [2.06, 3.79, 34.33], [2.06, 1.74, 32.92], [0.0, 2.51, 31.67], [0.01, 2.63, 53.15], [0.0, 0.92, 53.14]], "largest_force_eV_per_A": 0.015}, "notes_on_the_results": {"warnings": ["The slab of BaHfN₂ carries a field, by which its levels are put 0.51 eV lower at the interface than in its middle. The values are less sure for that.", "Alone, the slab of Ge has states deep in its gap, as a face that isn't fully reconstructed does. Its bare levels, the dipole and the work may therefore be far from a real surface's, and so may the line-up where the crystals hardly bond."]}, "run_times": ["structure search with the learned potential PET-MAD and D3 (42 atoms): 94 s on 16 vCPUs (Intel Xeon).", "r²SCAN+rVV10 potentials and edges of a bulk crystal in our DFT code, 2 runs (2 to 8 atoms): 3 to 6 s each on 16 vCPUs (AMD EPYC).", "HSE06 band edges of a bulk crystal in our DFT code, 2 runs (2 to 8 atoms): 4 to 8 s each on 16 vCPUs (AMD EPYC, Intel Xeon).", "r²SCAN+rVV10 relaxation of a slab in our DFT code (42 atoms): 1,174 s on 16 vCPUs (Intel Xeon).", "r²SCAN+rVV10 single point of a slab in our DFT code (42 atoms): 688 s on 16 vCPUs (Intel Xeon).", "r²SCAN+rVV10 relaxation of a slab in our DFT code, 2 runs (18 to 24 atoms): 45 s each on 16 vCPUs (Intel Xeon).", "r²SCAN+rVV10 single point of a slab in our DFT code, 2 runs (18 to 24 atoms): 22 to 26 s each on 16 vCPUs (Intel Xeon)."]}